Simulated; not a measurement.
{"formula": "VIr3In2", "space_group": "P4/mmm", "property": "magnetic ground state among collinear orders", "method": {"name": "r²SCAN", "program": "dft", "known_error": "On metals of V to Ni other than oxides and halides in our tests, it told rightly whether a magnet has a net moment or is an antiferromagnet in 82 of 96, made strong magnets' net moments 14% too large on average, and gave moments to 13 of 22 that have no magnetic order. Its competing phases and elements may have used any of our builds. Put on one zero, their energies agreed within 0.13 meV per atom in nine of ten, but about one magnetic run in fifty ended in another state."}, "notes": ["The moments are spins alone, and a site's is that within a sphere whose radius is about 0.4 of its atom's shortest bond.", "A label such as Ir2 counts that element's sites, in the structure's order.", "The values with spin–orbit coupling rest on a further run, with no atom moved and the spins started along c. All the others leave it out.", "Plain r²SCAN's moments in the antiferromagnetic metals that we tested were about right where the measured ones are large, but 1 to 2 μB too high where those are about 2 μB or less. Plain r²SCAN also gives moments, small or large, to many metals that have no magnetic order."], "caution": "Some of these results are doubtful; see the notes after them.", "structure": {"cell": {"a": 2.938, "c": 10.974}, "sites": [["V", "1a", 0, 0, 0], ["Ir", "1d", 0.5, 0.5, 0.5], ["Ir", "2h", 0.5, 0.5, 0.1447], ["In", "2g", 0, 0, 0.328]], "relaxed_in": "r²SCAN", "starting_structure": "a guess, made by putting other elements into a known structure and scaling its cell"}, "values": {"magnetic_order": "antiferromagnetic", "kind_of_order_is_decided_in_this_method": false, "net_moment_μB_per_formula_unit": 0.0, "site_moments_μB": {"V": [0.87, -0.87], "Ir2": [0.03, -0.03]}, "with_spin_orbit": {"sizes_of_spin_moments_μB": {"V": 0.78}}, "without_it_on_the_same_k_points": {"sizes_of_spin_moments_μB": {"V": 0.82}}, "list_of_orders": [{"order": "the ground state's order (spins opposed in none of the V–V pairs at 2.94 Å and all at 10.97 Å)", "energy_meV_per_magnetic_atom": -1.4}, {"order": "parallel spins", "energy_meV_per_magnetic_atom": 0}, {"order": "spins opposed in none of the V–V pairs at 2.94 Å and half at 10.97 Å", "energy_meV_per_magnetic_atom": 0.6}, {"order": "spins opposed in 1/4 of the V–V pairs at 2.94 Å and all at 10.97 Å", "energy_meV_per_magnetic_atom": 19.4}]}, "ground_state": {"method": "r²SCAN", "program": "dft", "energy_above_hull_meV_per_atom": 138}, "notes_on_the_results": {"notes": ["By their coarse meshes of k-points, the list's energies can be several meV off.", "The crystal's relaxation moved far from the starting structure.", "The magnetic order is undecided, since the lowest states are too close to rank with confidence. One of them has a net moment of 0.9 μB per formula unit, and the values are for another. Spins are parallel out to 10.59 Å, and opposed in all of the V–V pairs at 10.97 Å and in all at 11.36 Å. The spins form alternating (001) layers, 11.0 Å apart.", "This is the lowest state found from 11 collinear starts. The list's distances and energies, per V, are from rougher runs with fewer k-points, on the structure relaxed from parallel spins. With the full k-points, and relaxed only where that promised a gain, this state lies 0.4 meV per V below parallel spins. Relaxing this order promised next to no gain, so its structure is the one to which the parallel start relaxed. The list leaves out further states, from +19.9 up."]}}